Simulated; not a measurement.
{"what": "One Ar atom of 50 eV hits fluorinated monoclinic HfO₂(-111), with 18.3 F per nm², along the normal, as an ion from a plasma would", "aimed_at": "a point 0.1 Å from the highest Hf atom", "series": "Other records change one of the energy, the projectile, the angle, the aim and the surface.", "method": "Born–Oppenheimer dynamics on r²SCAN forces from plane-wave PAW DFT in VASP, at a cutoff of 400 eV, with the PAW files F_GW_new, Hf_sv_GW, O_GW_new and Ar_GW, the Γ point, Gaussian smearing of 0.08 eV and no dipole correction. Our script moved the atoms by velocity Verlet, with a varying time step. The slab was relaxed in r²SCAN, to forces of 0.04 eV/Å, and starts at rest, with no thermal or zero-point motion. The Ar arrives as a neutral atom with 50 eV far from the surface, and stands for an ion that has been neutralised on its way in. The atoms at the slab's back are on weak springs, with friction and a mass of at least 16 daltons, so that they take up the shock as a deep solid would. Atoms over 4.6 Å to the side of the first contact have a weaker friction, which takes up what would have spread sideways, unless the projectile has touched them or they're off their sites. Spin-polarised states are tried as atoms come loose. They're also tried every 70 steps while a bond is broken. If a trial's state is lower, and the atom or group that gains the moment is loose, that gets the difference back as motion, having been pulled back by too high a state. Otherwise the difference is lost. Whatever comes clear of the slab is taken out of the cell, and its energy is corrected for the rest of its way by calculating it and the slab apart. The run ends 60 fs after the last atom had 1 eV or was on its way out, or at a limit of time or steps. It goes on for up to 510 fs after the hardest collision while a halogen, or a projectile heavier than He, is driven in and most of the energy is potential, since it may then rebound. If a bond has changed, an atom other than H is over 2 Å from its place, or the slab has gained or lost an atom, it's then relaxed with its back held, which is a sudden quench.", "surface": "The slab was cut from the bulk crystal, with 3 trilayers, of which the lowest is held. Some of the top layer's O were each exchanged for two F, at places that were sought with the learned potential PET-MAD and ranked in r²SCAN+rVV10. That layer is an oxyfluoride, with about a quarter of the F below the surface. Its back has the same ending, which is held too. The cell is Hf₃₆O₄₈F₄₈, over 131 Å², and 10.8 Å thick. Here only 45 atoms count as its back, and the rest are free.", "known_errors": "This is one trajectory, and no yield or mean. The first collision changes smoothly with the aim and the energy, but what leaves and what damage stays can change wholly with a shift of a few tenths of an Å, as a real surface's vibrations would bring. The surface is undamaged, where one under a plasma is soon disordered. The electrons stay in their ground state, so an ion's neutralisation energy and any heating of the electrons are left out. Along the part of its path that lies no more than 1 Å outside the slab, Lindhard and Scharff's formula puts the projectile's loss to them at 2.0 eV (4% of its energy), which is only a rough guide for so slow an atom, and ignores the slab's gap, which should lessen it. The usual cells' sizes and frictions were tested with the learned potential NEP89 and a ZBL repulsion, on 780 impacts of Ar at 25 to 75 eV on 13 surfaces, against cells of about 800 to 1,500 atoms, which for the amorphous ones were wider but no deeper. The projectile's fate was the same in 97%, and the energy that it kept differed by a mean 0.4% of the impact's. Where either cell lost an atom off its top, both lost as many in about 70%. The counts of broken bonds differed by 28% of their mean. This sort of impact hasn't been checked against measurements.", "doubts": ["Some of these results are doubtful; see the notes after them."], "depths": "Depths count down from the host's top, which is the highest atom of its own elements in the slab at rest, outside any loose molecule, and are negative above that. Bonds are judged by distance.", "first_atoms_near_the_line_of_flight_in_r²SCAN": [{"atom": "F", "depth_Å": -1.78, "off_the_line_by_Å": 0.54, "bonded_to": "1 Hf", "its_shortest_bond_Å": 1.88, "Bader_charge_e": -0.63}, {"atom": "Hf", "depth_Å": 0.0, "off_the_line_by_Å": 0.1, "bonded_to": "3 O and 5 F", "its_shortest_bond_Å": 1.88, "Bader_charge_e": 2.75}, {"atom": "F", "depth_Å": 0.72, "off_the_line_by_Å": 1.97, "bonded_to": "3 Hf", "its_shortest_bond_Å": 2.18, "Bader_charge_e": -0.79}, {"atom": "O", "depth_Å": 1.71, "off_the_line_by_Å": 1.31, "bonded_to": "3 Hf", "its_shortest_bond_Å": 2.05, "Bader_charge_e": -1.29}], "the_trajectory_in_r²SCAN": {"fs": 528, "steps": 240, "the_projectile's_greatest_depth_Å": -1.54, "its_closest_approaches_Å": {"F": 1.37, "Hf": 1.89, "O": 1.98}, "falls_to_a_lower_electronic_state": ["0.07 eV at 69 fs, of which 0.03 went back into motion"], "what_came_clear": [{"what": "F", "through": "the top", "clear_after_fs": 104, "from_depths_Å": [-1.0], "kinetic_energy_far_away_eV": 5.95, "degrees_from_the_normal": 46, "cost_of_the_rest_of_its_way_when_taken_out_eV": 0.4}, {"what": "Ar", "through": "the top", "clear_after_fs": 152, "kinetic_energy_far_away_eV": 8.3, "degrees_from_the_normal": 54, "turned_by_degrees": 126, "cost_of_the_rest_of_its_way_when_taken_out_eV": 0.01}], "greatest_kinetic_energy_of_one_of_the_slab's_atoms_eV": {"O": {"in_the_trajectory": 2.12, "from_a_head-on_collision_of_two_free_atoms": 40.84}, "Hf": {"in_the_trajectory": 4.33, "from_a_head-on_collision_of_two_free_atoms": 29.89}, "F": {"in_the_trajectory": 26.96, "from_a_head-on_collision_of_two_free_atoms": 43.68}}, "where_the_energy_is_at_the_end_eV": {"the_motion_of_all_that_left": 14.25, "the_motion_of_all_that_stayed": 6.2, "potential_energy": 14.51, "taken_up_by_friction": 16.17, "lost_in_changes_of_electronic_state": 0.04, "lost_by_the_total's_error": -1.17}, "some_steps": {"columns": ["fs", "the projectile's depth, Å", "its kinetic energy, eV", "its nearest atom, Å", "the slab's kinetic energy, eV", "the potential energy, eV"], "rows": [[0.8, -4.95, 50.01, "F 3.22", 0.0, 0.0], [5.0, -4.3, 49.85, "F 2.58", 0.0, 0.14], [9.2, -3.65, 47.97, "F 1.96", 0.04, 1.97], [13.7, -3.01, 36.22, "F 1.46", 2.13, 11.66], [16.8, -2.64, 23.25, "F 1.38", 10.06, 16.76], [20.1, -2.35, 16.27, "F 1.63", 22.35, 11.33], [27.5, -1.84, 11.5, "Hf 1.97", 22.12, 16.45], [38.2, -1.54, 6.89, "O 2.00", 29.22, 13.89], [70.2, -2.36, 7.95, "F 2.49", 21.25, 20.4], [100.7, -3.44, 8.27, "F 3.18", 18.89, 21.52], [121.2, -4.18, 8.27, "F 3.01", 11.66, 21.9], [152.0, -5.32, 8.31, "F 3.67", 11.76, 20.48], [192.4, null, null, null, 9.7, 21.01], [528.0, null, null, null, 6.2, 14.51]]}}, "the_hardest_collision": {"about": "The step with the greatest force on the projectile, before anything had left. Its potential energy counts from the slab at rest and the projectile far away, and is a single point in each method on r²SCAN's structures.", "fs": 16.8, "depth_Å": -2.64, "nearest_atom": "F", "distance_Å": 1.38, "r²SCAN_force_eV_per_Å": 45.4, "the_projectile's_kinetic_energy_eV": 23.25, "potential_energy_eV": {"r²SCAN": 16.76, "r²SCAN+rVV10": 16.62, "PBEsol": 16.0, "RPBE": 17.16}, "the_methods'_spread": "1.16 eV, which is 2% of the impact's energy"}, "afterwards": {"about": "The slab was relaxed in r²SCAN to forces of 0.07 eV/Å, which can leave a few tenths of an eV of strain. The lasting energy is that of this slab, and of each atom or group that was taken out, relaxed and at rest, over the untouched slab's and the free projectile's. The other methods' are single points on r²SCAN's structures.", "lasting_energy_eV (negative is downhill)": {"r²SCAN": 7.93, "r²SCAN+rVV10": 8.05, "PBEsol": 8.02, "RPBE": 7.28}, "methods_on_its_sign": "they agree", "starting_places_with_no_like_atom_within_1_Å": "1 O and 6 F", "net_moment_before_and_after_μB": [0.0, 1.0], "the_furthest_moves_of_over_1_Å": ["F from 0.24 0.48 1.78 to 1.35 1.85 -0.14", "F from 1.21 1.55 -0.72 to 1.29 0.48 -2.16", "F from -3.17 -2.58 1.19 to -2.69 -1.98 2.42", "F from 5.85 -3.19 1.78 to 6.98 -2.78 1.37", "F from 0.81 -4.17 0.96 to -0.14 -3.73 1.47", "F from 1.49 -3.29 -1.08 to 1.82 -3.36 -0.02", "O from 1.05 -0.79 -1.71 to 0.74 -1.74 -1.51"]}, "starting_structure": {"about": "36 atoms at and beneath the first contact, relaxed in r²SCAN. All places are in Cartesian Å, with x and y from the aim, and z from the host's top. The line of flight crosses x = y = 0 at z = 0.00.", "cell": [[11.87, 0.0, 0.0], [-4.945, 11.033, 0.0], [0.0, 0.0, 24.8]], "r²SCAN_gap_on_these_k-points_eV": 5.22, "atoms": ["F 0.24 0.48 1.78", "F 3.10 1.10 1.19", "F -3.17 -2.58 1.19", "F 1.48 3.19 0.96", "F 0.81 -4.17 0.96", "F -2.21 0.02 0.89", "F 1.67 -1.21 0.64", "F -3.94 2.47 0.64", "F -1.04 2.16 0.33", "Hf -0.09 -0.03 0.00", "O -0.93 -1.87 -0.09", "Hf -3.02 -1.43 -0.29", "Hf 3.25 2.25 -0.29", "Hf 0.15 3.62 -0.48", "Hf -0.51 -3.74 -0.48", "F 1.21 1.55 -0.72", "Hf 2.80 -1.57 -0.98", "Hf -2.80 2.10 -0.98", "F 1.49 -3.29 -1.08", "F -4.12 0.39 -1.08", "F 2.15 4.07 -1.09", "O 3.69 0.29 -1.21", "O -2.58 -3.39 -1.21", "O -1.92 3.96 -1.21", "O -1.66 0.37 -1.43", "O 1.05 -0.79 -1.71", "O 0.15 3.21 -2.42", "O -3.30 -1.43 -2.73", "O 2.96 2.24 -2.73", "O -2.52 2.19 -3.08", "O 3.09 -1.49 -3.08", "O -0.92 -1.66 -3.54", "Hf -2.02 0.13 -3.55", "Hf 1.03 -1.03 -3.77", "O -0.07 0.76 -3.78", "Hf 1.22 2.31 -3.97"]}, "notes_on_the_results": {"doubts": ["The total energy rose by up to 1.18 eV (2% of the impact's energy)."]}, "run_times": ["r²SCAN relaxation in VASP (132 atoms): 1,731 s on 32 vCPUs (AMD EPYC).", "single points of a free atom or molecule in VASP, in several spin states (r²SCAN), 2 runs (1 atoms): 32 to 80 s each on 16 vCPUs (AMD EPYC).", "a leg of a r²SCAN trajectory in VASP, 10 runs (133 atoms): 4,793 to 11,955 s each on 32 vCPUs (AMD EPYC, Intel Xeon).", "single points in VASP (r²SCAN, r²SCAN+rVV10, PBEsol, RPBE), 3 runs (131 to 133 atoms): 383 to 1,108 s each on 32 vCPUs (AMD EPYC, Intel Xeon).", "single points of a free atom or molecule in VASP, in several spin states (r²SCAN, r²SCAN+rVV10, PBEsol, RPBE), 2 runs (1 atoms): 54 to 267 s each on 16 vCPUs (AMD EPYC).", "r²SCAN relaxation in VASP, after an impact (131 atoms): 5,408 s on 32 vCPUs (Intel Xeon).", "r²SCAN single point in VASP, with Bader's charges by critic2 (132 atoms): 262 s on 32 vCPUs (AMD EPYC)."]}